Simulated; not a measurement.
{"reaction": "Mo(cyclo[CH2CHCHCHCHCHCH])(CO)2 + B(OH)(OSiH3)2 → MoH(cyclo[CH2CHCHCHCHCHCH])(OB(OSiH3)2)(CO)2", "site": "B(OH)(OSiH3)2 stands for boron's hydroxyl. The surface is silica.", "fragment": "Mo(cyclo[CH2CHCHCHCHCHCH])(CO)2 is a fragment of the precursor Mo(cyclo[CH2CHCHCHCHCHCH])(CO)3, and the cost of making it is left out.", "what": "Oxidative addition. It breaks H–O, and makes Mo–H and Mo–O.", "about": "In area-selective deposition, unwanted growth often starts at a few sites or flaws of the surface that should stay bare. This is one first reaction at such a site, of a precursor, a fragment of one, an inhibitor, a co-reactant or a by-product. The second reactant is a small molecule that stands for one site of a surface, and its other groups only cap the bonds that would go on into the solid. It's free in the gas, so it lacks the solid's stiffness, crowding and neighbouring sites, and a cap that bends round and binds can set a value or a trend. Each molecule is taken as a monomer, though some dimerise, as many of Al's do. The entropies and rates are those of two free molecules, so they don't give a chance of sticking to a surface. The reaction was listed by rule, so the same pair may react faster in another way, and its molecules may never have been made. A complex may be held by a cap, and needn't be the lowest. Formulas show which atoms were joined at the start, and no multiple bonds.", "method": {"program": "PySCF 2.15.1, in Gaussian basis sets with density fitting. Elements beyond Kr have scalar-relativistic core potentials, and lighter ones no relativity.", "search": "The learned potential OrbMol-v2 searched each molecule's shapes, conformers and spins. It sought the path from random guesses with the bonds half made, and by drawing the free molecules together, and followed each saddle down on both sides. Isomers of one complex are taken to interconvert freely.", "structures": "The lowest few forms of each molecule and the lowest path's saddles were relaxed in ωB97X-D3(BJ), in def2-TZVP with def2-SVP on C and H. So were that path's intermediates, and the reactants' complex and the deepest one where the potential binds them by over 34 kJ/mol, in one whole spin. That functional also gave the harmonic vibrations (by finite differences), the dipoles, the Mayer bond orders and the Hirshfeld charges, whose free atoms are spherical, spin-restricted Hartree–Fock ones.", "energies": "Single points on those structures in def2-TZVPD, with no counterpoise correction. ωB97M-V is the main method, and each molecule has the spin that is lowest in it. Open shells are unrestricted, and so is a singlet saddle, pair's complex or molecule with a partly filled d shell, where ωB97X-D3(BJ) finds that lower. Those states were tested for stability only in that functional, from which the others start. The d⁰ molecules of Cr, Ru and Os were tested too, unless a doubt says otherwise, but are taken as open shells only where all four functionals prefer that by 8 kJ/mol or more, since exact exchange favours it. Other singlet molecules are restricted and untested. r²SCAN has no exact exchange, and usually puts barriers too low. Spin–orbit coupling is left out, but for the levels of free O, OH and halogen atoms, which are from separate first-order PBE0 runs in our DFT code.", "thermal_terms": "Ideal gases at 1 bar, of rigid rotors with unscaled harmonic vibrations, each in one conformer. The entropy of modes under about 100 cm⁻¹ is damped by Grimme's formula. All the methods share these terms.", "rates": "Transition-state theory from the free reactants over each saddle, with Eckart's tunnelling. That is in series with their meeting, as hard spheres 5 Å across, and with the products' parting, by detailed balance with such a meeting (or for a single product, with its falling apart at kT/h). They're forward rates, in the limit of high pressure, with any complex in a steady state. An error of 10 kJ/mol changes one eightfold at 300 °C. The shared entropies' error can be tenfold too, and isn't in the spread.", "starts": "The second search also started from saddles that further searches had found on the potential, mostly by starting from the same molecule's at other sites."}, "known_errors": ["Against measurements on small molecules, ωB97M-V missed three of our five marks. Its reaction enthalpies are off by 7 kJ/mol on average (8%) in 27 cases with no transition metal, which passed, and by 20 (24%) in 14 with one, which missed. Its 16 rates of abstraction are off threefold on average, which passed. Its 12 other rates are off twentyfold, and their changes between like cases by 106%, which missed. The worst are its only two of transition metals: Ti(NMe2)4 with NH3 is ten million times too slow, for no known reason, and Fe(CO)4 with H2, which changes spin, 20,000 times too fast. Its 20 activation energies are off by 7 kJ/mol (42%), which missed. In that order CCSD(T), which lacks that Ti case, is off by 6%, 16%, elevenfold, eightfold and 21%. Four more cases have no calculated rate. Nearly all the rates are of silanes and germanes, and none is of Mo, W, Ru, Rh or Ir, nor of an exchange between centres, a silylation, an addition to an oxo or a transfer of O.", "In 47 random cases with a rate, most of them small, a separate search from other random starts gave one over ten times higher in 1 (2%), by 300,000 times, and over ten times lower in 2.", "DFT refines only the potential's lowest saddle for a stage, unless that fails. ", "No site's model was checked against a measurement on a surface. So a small difference between two sites may be chance."], "molecules": {"Mo(cyclo[CH2CHCHCHCHCHCH])(CO)2": {"spin": "singlet", "charges_e": ["Mo +0.37"], "dipole_D": 3.88, "symmetry_number": 1}, "B(OH)(OSiH3)2": {"spin": "singlet", "reacting_bonds": ["H–O 0.96 Å, order 0.91"], "dipole_D": 0.68, "symmetry_number": 1}, "MoH(cyclo[CH2CHCHCHCHCHCH])(OB(OSiH3)2)(CO)2": {"spin": "singlet", "reacting_bonds": ["Mo–H 1.68 Å, order 0.81", "Mo–O 2.09 Å, order 0.56"], "charges_e": ["Mo +0.43"], "dipole_D": 5.39, "symmetry_number": 1}}, "the_parted_bond_in_the_product": "H–O 3.51 Å, order 0.00", "reaction_enthalpy_at_298_K_kJ_mol": {"ωB97M-V": -90.1, "PW6B95-D3(BJ)": -74.2, "PBE0-D3(BJ)": -68.3, "r²SCAN-D4": -81.3, "range": "21.8 kJ/mol, 28% of their mean size", "signs": "agree"}, "of_which_zero_point_kJ_mol": -3.3, "reaction_entropy_at_298_K_J_mol_K": -192.1, "ωB97M-V_reaction_free_energy_at_1_bar_kJ_mol": {"100 °C": -17.5, "200 °C": 2.9, "300 °C": 23.3, "400 °C": 43.6}, "paths": [{"whole_spin": "singlet", "tries": 250, "path": "The lowest that one search found. A lower one may exist.", "another_search": "Those tries were in two searches, and the other's path is 0.0 powers of ten slower at 300 °C in ωB97M-V.", "stages": [{"saddle_between": "the reactants' complex and the product, by descents on the potential, whose saddle is like this one", "imaginary_mode_cm-1": "1143i", "enthalpy_over_the_free_reactants_at_298_K_kJ_mol": {"ωB97M-V": 2.8, "PW6B95-D3(BJ)": 7.4, "PBE0-D3(BJ)": -1.7, "r²SCAN-D4": -17.2, "range": "24.6 kJ/mol, of values near zero", "signs": "differ"}, "of_which_zero_point_kJ_mol": -9.1, "entropy_at_298_K_J_mol_K": -194.9, "parting": ["H–O 1.41 Å, order 0.23"], "forming": ["Mo–H 1.70 Å, order 0.55", "Mo–O 2.20 Å, order 0.30"], "charge_on_the_first_reactants_atoms_e": 0.26, "structure_Å": "Mo 0.00 0.00 0.00; C -0.49 1.19 -1.93; H -0.81 0.78 -2.89; C -1.52 1.42 -0.99; H -2.53 1.17 -1.32; C -1.38 1.73 0.40; H -2.29 1.61 0.99; C -0.17 1.95 1.09; H -0.26 2.03 2.17; C 1.03 2.63 0.45; H 1.79 2.81 1.22; H 0.76 3.62 0.03; C 1.62 1.73 -0.62; H 2.70 1.57 -0.62; C 0.93 1.29 -1.73; H 1.52 0.77 -2.49; C 1.06 -0.33 1.67; O 1.64 -0.39 2.65; C -1.46 -1.15 0.64; O -2.32 -1.83 1.00; O 0.95 -1.58 -1.19; H 0.20 -1.68 0.00; B 2.18 -2.11 -1.02; O 2.88 -2.58 -2.12; Si 2.29 -2.52 -3.67; H 2.03 -1.11 -4.08; H 3.34 -3.09 -4.54; H 1.04 -3.31 -3.81; O 2.79 -2.21 0.21; Si 4.27 -2.85 0.55; H 4.46 -2.74 2.02; H 5.34 -2.08 -0.14; H 4.35 -4.27 0.14"}], "lowest_complexes_found": [{"what": "the reactants' complex", "enthalpy_over_the_free_reactants_at_298_K_kJ_mol": {"ωB97M-V": -113.4, "PW6B95-D3(BJ)": -111.8, "PBE0-D3(BJ)": -120.0, "r²SCAN-D4": -114.0, "range": "8.2 kJ/mol, 7% of their mean size", "signs": "agree"}, "entropy_at_298_K_J_mol_K": -199.7, "parting": ["H–O 0.96 Å, order 0.91"], "forming": ["Mo–H 4.95 Å, order 0.00", "Mo–O 4.16 Å, order 0.00"], "other_bonds_between_the_two": ["Mo–Si 2.48 Å, order 0.71", "Mo–H 1.73 Å, order 0.54"], "charge_on_the_first_reactants_atoms_e": 0.23}]}], "rates": {"°C": [100, 200, 300, 400], "log10_rate_constant_cm3_per_molecule_and_s": {"ωB97M-V": [-17.0, -16.9, -16.8, -16.7], "PW6B95-D3(BJ)": [-17.5, -17.3, -17.1, -17.0], "PBE0-D3(BJ)": [-16.5, -16.4, -16.4, -16.3], "r²SCAN-D4": [-14.3, -14.7, -15.0, -15.1], "range": [3.2, 2.6, 2.1, 1.9]}, "ωB97M-V_log10_chance_per_collision": [-7.4, -7.3, -7.3, -7.2], "ωB97M-V_limited_at_300_°C_by": "a saddle", "ωB97M-V_tunnelling_factor_at_the_highest_saddle": [1.2, 1.1, 1.0, 1.0]}, "doubts": ["Some of these results are doubtful; see the notes after them."], "notes_on_the_results": {"doubts": ["The product's values are for its lowest isomer, whose new ligands are 137° apart. The path may end in a higher isomer that has them side by side, and no way between the two was sought."]}, "run_times": ["search over shapes, conformers and spins, with the learned potential OrbMol-v2, 2 runs (13 to 20 atoms): 47 to 135 s each on 4 vCPUs (AMD EPYC, Intel Xeon).", "ωB97X-D3(BJ) relaxations and vibrations, and single points in four functionals, in PySCF, 2 runs (13 to 20 atoms): 347 to 4,567 s each on 8 vCPUs (AMD EPYC).", "search over shapes, conformers and spins, with the learned potential OrbMol-v2 (33 atoms): 580 s on 16 vCPUs (AMD EPYC).", "ωB97X-D3(BJ) relaxations and vibrations, and single points in four functionals, in PySCF (33 atoms): 17,442 s on 32 vCPUs (Intel Xeon).", "search for a reaction's path, with the learned potential OrbMol-v2, 2 runs (33 atoms): 2,057 to 4,117 s each on 16 vCPUs (AMD EPYC, Intel Xeon).", "ωB97X-D3(BJ) saddle search and vibrations, and single points in four functionals, in PySCF, 2 runs (33 atoms): 7,479 to 9,265 s each on 32 vCPUs (AMD EPYC).", "ωB97X-D3(BJ) relaxation of a complex, its vibrations, and single points in four functionals, in PySCF, 2 runs (33 atoms): 8,157 to 12,059 s each on 32 vCPUs (AMD EPYC)."]}